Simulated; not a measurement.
{"subject": "a clean grain boundary", "material": "MoSi2 (C11b)", "boundary": "(332)[1-10] symmetric tilt boundary", "method": "Plane-wave PAW DFT in our DFT code, at 0 K, without vibrations or spin–orbit coupling. The cell is a periodic bicrystal of 96 atoms, with two equivalent boundaries about 12 Å apart. r²SCAN relaxed its atoms (to 0.01 eV/Å, from a shaken start in place of the program's test for saddles) and its third vector, with the other two held at r²SCAN's bulk lattice. The boundary's energy is the bicrystal's excess over the perfect crystal, on the same k-points in the plane. The work of separation is the energy to part one boundary into two faces in the same repeat, so it has no plastic work and no larger reconstruction. The faces are as the cut leaves them, and may keep part of the boundary. r²SCAN relaxed the faces on a coarser mesh, and their energy is on the bicrystal's. The values in PBEsol and RPBE are single points on r²SCAN's structures, scaled evenly to each method's own bulk volume. The bicrystal's mesh has 60 k-points, a Gaussian smearing of 0.15 eV is extrapolated to none, and the smooth cutoff's middle is 450 eV in r²SCAN, 450 eV in PBEsol and 450 eV in RPBE. The search for lower electronic states was on for these energies.", "search": "Potentials only proposed the structures. 2,987 trials, many with annealing, varied the grains' slide and the boundary's number of atoms, in repeats of up to 2 coincidence cells, at the crystal's own composition. Most ran on the learned potential NEP89, and the learned potential PET-MAD ranked the best. The first two searches, which were independent, did not end on the same energy. r²SCAN relaxed 5 candidates, and this is the lowest that ended soundly, or the simplest within 0.003 J/m² plus 0.7% of it. The cut is the weakest that the potential found among 90 flat and wavy ones.", "lab_check": "Our energies of conducting compounds' boundaries have no lab check, as we found no usable measurement.", "our_tests": "These are of samples from all our crystals. Of 62 boundaries searched again, about three times as long and from other seeds, 4 fell by 3 to 5% in energy and no other by over 1%. In 30, grains 1.7 times as thick changed the energy by 1.3% on average (at most 6.5%), and the excess volume by 0.03 Å (10% of its mean). Relaxing 13 again, with no symmetry and the program's own tolerances and test for saddles, left 12 within 0.5%, while one grain of the other transformed. On six, VASP's r²SCAN was within 3% of our DFT code's in the work of separation, and in the energy within 4%, or 0.003 J/m² for a twin of 0.02.", "doubts": ["Its work of separation is an upper bound, as a larger repeat or a further search may find a weaker cut."], "geometry": {"relation": "The upper grain is the lower one turned by 180° about the boundary's normal.", "disorientation_deg": 22, "lower_grain's_directions": {"x": "[1-10]", "y": "[11-3]"}, "r²SCAN_lattice_constants_A": [3.202, 3.202, 7.818], "in_series": ["symmetric tilt about [1-10], at 158° (the tilt angle, which is 0° on (001))", "twins by 180° about the boundary's normal"]}, "boundary_energy_J_m2": {"r²SCAN": 1.842, "PBEsol": 1.829, "RPBE": 1.656}, "work_of_separation_J_m2": {"r²SCAN": 3.01, "PBEsol": 3.4, "RPBE": 2.59}, "agreement": "The methods agree on the sign of the boundary's energy, and span 10% of r²SCAN's value. The methods agree on the sign of the work of separation, and span 27% of r²SCAN's value.", "r²SCAN_form": {"about": "A bond joins unlike atoms within 3.28 Å, so any between like atoms go uncounted. An atom is disturbed if its nearest shells, of twelve or more atoms, lie, as a root mean square, over a tenth of the shortest bond from their places in either grain. A hole's radius is the distance from its middle to the nearest nucleus. Counts are for one boundary.", "excess_volume_A3_per_A2": 0.21, "repeat_in_coincidence_cells": 1, "repeat's_area_A2": 54.1, "the_boundary's_plane_is": "no mirror or glide plane", "disturbed_atoms_per_nm2": 37.0, "net_bonds_missing_per_nm2": 7.4, "bonds_cut_in_separation_per_nm2": 18.5, "shortest_distances_A": {"bicrystal": {"Mo–Mo": 3.12, "Mo–Si": 2.36, "Si–Si": 2.39}, "bulk": {"Mo–Mo": 3.2, "Mo–Si": 2.6, "Si–Si": 2.58}}, "roomiest_hole's_radius_A": {"bicrystal": 2.12, "bulk": 1.73}}, "r²SCAN_sites": {"about": "The 11 most disturbed of the boundary's unlike sites, and then the bulk's.", "columns": ["element", "height_over_the_boundary_A", "in_each_repeat", "bonds", "shortest_bond_A", "mean_bond_A", "voronoi_volume_A3", "bader_charge_e"], "rows": [["Si", 0.54, 2, 4, 2.36, 2.49, 13.3, -0.05], ["Mo", 0.56, 2, 9, 2.5, 2.56, 13.4, 0.11], ["Si", 0.62, 2, 5, 2.54, 2.65, 14.1, -0.07], ["Si", 0.94, 2, 5, 2.5, 2.71, 15.0, -0.04], ["Mo", 1.27, 2, 9, 2.36, 2.58, 14.0, 0.11], ["Mo", 1.88, 2, 10, 2.55, 2.68, 14.7, 0.24], ["Si", 1.53, 2, 5, 2.54, 2.6, 13.0, -0.08], ["Si", 1.62, 2, 5, 2.53, 2.62, 13.6, -0.09], ["Si", 2.22, 2, 4, 2.54, 2.6, 14.1, -0.11], ["Si", 2.4, 2, 5, 2.52, 2.61, 14.4, -0.06], ["Mo", 2.77, 2, 10, 2.38, 2.6, 13.1, 0.11], ["Mo", "bulk", null, 10, 2.6, 2.61, 13.3, 0.15], ["Si", "bulk", null, 5, 2.6, 2.61, 13.4, -0.08]]}, "r²SCAN_other_forms": [{"repeat_in_coincidence_cells": 2, "boundary_energy_J_m2": 1.919, "excess_volume_A3_per_A2": 0.25}, {"repeat_in_coincidence_cells": 2, "boundary_energy_J_m2": 1.996, "excess_volume_A3_per_A2": 0.23}], "r²SCAN_structure": {"about": "The relaxed bicrystal, in Cartesian Å. One boundary lies at z = 12.07, and the other at about 0.", "cell": [[4.528, 0.0, 0.0], [0.0, 11.944, 0.0], [0.0, 0.0, 24.133]], "atoms": ["Si 1.72 3.16 0.54", "Mo 3.97 1.88 0.56", "Si 1.72 0.61 0.62", "Si 3.99 11.36 0.94", "Mo 1.70 10.11 1.27", "Si 3.94 8.78 1.53", "Si 1.64 7.42 1.62", "Mo 3.96 6.16 1.88", "Si 1.68 4.95 2.22", "Si 3.97 3.61 2.40", "Mo 1.70 2.33 2.77", "Si 3.97 1.06 2.97", "Si 1.71 11.73 3.22", "Mo 3.98 10.45 3.45", "Si 1.71 9.19 3.66", "Si 3.96 7.86 3.91", "Mo 1.69 6.62 4.15", "Si 3.95 5.34 4.38", "Si 1.70 4.04 4.67", "Mo 3.96 2.77 4.93", "Si 1.70 1.50 5.21", "Si 3.96 0.19 5.45", "Mo 1.70 10.87 5.69", "Si 3.97 9.61 5.90", "Si 1.70 8.30 6.16", "Mo 3.97 7.04 6.38", "Si 1.70 5.78 6.62", "Si 3.96 4.47 6.85", "Mo 1.70 3.20 7.14", "Si 3.96 1.94 7.40", "Si 1.69 0.63 7.69", "Mo 3.96 11.30 7.92", "Si 1.70 10.05 8.15", "Si 3.97 8.73 8.40", "Mo 1.72 7.47 8.61", "Si 3.97 6.18 8.85", "Si 1.70 4.91 9.09", "Mo 3.96 3.64 9.29", "Si 1.71 2.37 9.67", "Si 3.95 1.02 9.84", "Mo 1.70 11.76 10.19", "Si 3.90 10.50 10.44", "Si 1.68 9.13 10.53", "Mo 3.97 7.81 10.79", "Si 1.73 6.56 11.12", "Si 3.98 5.36 11.45", "Mo 1.70 4.09 11.50", "Si 3.98 2.81 11.52", "Si 2.81 8.79 12.61", "Mo 0.56 10.06 12.63", "Si 2.81 11.33 12.68", "Si 0.54 0.59 13.01", "Mo 2.83 1.84 13.34", "Si 0.59 3.16 13.60", "Si 2.89 4.53 13.69", "Mo 0.57 5.79 13.95", "Si 2.85 6.99 14.29", "Si 0.55 8.34 14.47", "Mo 2.83 9.62 14.84", "Si 0.56 10.88 15.04", "Si 2.82 0.21 15.29", "Mo 0.55 1.50 15.52", "Si 2.82 2.76 15.73", "Si 0.57 4.08 15.98", "Mo 2.83 5.33 16.21", "Si 0.58 6.60 16.45", "Si 2.83 7.91 16.73", "Mo 0.57 9.17 17.00", "Si 2.83 10.44 17.28", "Si 0.56 11.75 17.51", "Mo 2.83 1.07 17.76", "Si 0.56 2.33 17.97", "Si 2.83 3.64 18.23", "Mo 0.56 4.90 18.44", "Si 2.83 6.17 18.69", "Si 0.57 7.47 18.92", "Mo 2.83 8.74 19.20", "Si 0.57 10.01 19.47", "Si 2.84 11.32 19.75", "Mo 0.57 0.65 19.99", "Si 2.83 1.89 20.22", "Si 0.55 3.22 20.47", "Mo 2.81 4.47 20.68", "Si 0.55 5.76 20.91", "Si 2.83 7.04 21.16", "Mo 0.57 8.30 21.36", "Si 2.82 9.58 21.73", "Si 0.58 10.92 21.91", "Mo 2.83 0.19 22.25", "Si 0.63 1.44 22.51", "Si 2.85 2.81 22.60", "Mo 0.56 4.13 22.86", "Si 2.80 5.38 23.19", "Si 0.55 6.58 23.52", "Mo 2.82 7.85 23.57", "Si 0.55 9.13 23.59"]}, "run_times": ["search for the boundary's low forms, on the learned potential NEP89 (in LAMMPS) and the learned potential PET-MAD, 4 runs: 661 to 1,435 s each on 16 vCPUs (AMD EPYC, Intel Xeon).", "r²SCAN relaxation of the bulk, in our DFT code (3 atoms): 138 s on 16 vCPUs (AMD EPYC).", "r²SCAN relaxation of one form of the boundary, with single points of it and of the perfect crystal, in our DFT code, 3 runs (96 atoms): 230 to 315 s each on 16 vCPUs (AMD EPYC, Intel Xeon).", "r²SCAN relaxation of one form of the boundary, with single points of it and of the perfect crystal, in our DFT code, 2 runs (192 atoms): 280 to 415 s each on 32 vCPUs (AMD EPYC).", "r²SCAN single points of the bicrystal and the perfect crystal, in our DFT code (96 atoms): 578 s on 16 vCPUs (AMD EPYC).", "search for the weakest cut, on the learned potential PET-MAD (96 atoms): 157 s on 16 vCPUs (AMD EPYC).", "r²SCAN relaxation and single point of the cleaved cell, in our DFT code (96 atoms): 379 s on 32 vCPUs (AMD EPYC).", "PBEsol relaxation of the bulk, in our DFT code (3 atoms): 99 s on 16 vCPUs (AMD EPYC).", "PBEsol single points of the bicrystal and the perfect crystal, in our DFT code (96 atoms): 290 s on 16 vCPUs (AMD EPYC).", "PBEsol single point of the cleaved cell, in our DFT code (96 atoms): 175 s on 32 vCPUs (AMD EPYC).", "RPBE relaxation of the bulk, in our DFT code (3 atoms): 151 s on 16 vCPUs (AMD EPYC).", "RPBE single points of the bicrystal and the perfect crystal, in our DFT code (96 atoms): 707 s on 16 vCPUs (Intel Xeon).", "RPBE single point of the cleaved cell, in our DFT code (96 atoms): 163 s on 32 vCPUs (AMD EPYC).", "r²SCAN single points of the bicrystal and the perfect crystal, in our DFT code, 2 runs (192 atoms): 937 to 1,415 s each on 32 vCPUs (AMD EPYC)."]}